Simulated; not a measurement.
{"formula": "CaZrNi2", "space_group": "P4/mmm", "property": "Bader charges", "method": {"name": "r²SCAN, with Bader's analysis of the density", "program": "our DFT code", "known_error": "In our tests on over 100 crystals, our DFT code's and VASP's mean charges of an element differed by 0.01 e in the median, and by about 0.3 e at most, in perchlorates, where our DFT code's match a calculation with all the electrons."}, "notes": ["A Bader charge is not an oxidation state: in a salt it's usually smaller, and in an alloy it also counts how the atoms share the space.", "Our own script averages the atoms' charges, and gives any maximum of the density on a bond between two like atoms of a non-metal or metalloid to those atoms.", "Electrons between the atoms, as in an electride, count as an atom's unless the density has a maximum there."], "values": {"mean_charges_e": {"Ca": 1.27, "Zr": 1.41, "Ni": -1.34}, "mean_basin_volumes_Å3": {"Ca": 14.5, "Zr": 14.3, "Ni": 22.2}}, "structure": {"cell": {"a": 3.268, "c": 6.853}, "sites": [["Ca", "1a", 0, 0, 0], ["Zr", "1b", 0, 0, 0.5], ["Ni", "2h", 0.5, 0.5, 0.3072]], "relaxed_in": "r²SCAN", "starting_structure": "a guess, made by putting other elements into a known structure and scaling its cell"}, "ground_state": {"method": "r²SCAN", "program": "our DFT code", "energy_above_hull_meV_per_atom": 102, "magnetic_order": "none"}, "run_times": {"this_property": ["Our DFT code, r²SCAN single point with Bader charges (4 atoms, 2,800 k-points): 22 s on 4 vCPUs (AMD EPYC)."]}}